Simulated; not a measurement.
{"series": "Adsorption of HF on bixbyite Y₂O₃(111)", "what_changes": "how the surface is ended", "about": "These values are gathered from the members' own records, and the series may have further members that aren't given here. A pair of members is compared in the methods that have both. The methods disagree on it if two put it in opposite orders, each by more than any stated margin, and it's otherwise too close to tell if one is within that margin. Signs are counted likewise. A percentage is null where the mean size is within the margin. Agreement between methods doesn't show that they're right.", "quantities": [{"quantity": "adsorption energy, in eV", "methods_and_checks": ["Plane-wave PAW DFT, with one adsorbate in a periodic slab's cell. A learned potential proposed the poses, r²SCAN+rVV10 relaxed the best, and the other functionals took its lowest structure, which they relaxed again on metals and left as it was elsewhere, so another form may be lower in them. Each value is for the lowest structure found in which the adsorbate stays whole, counted from the clean slab and the free adsorbate, and is negative for binding. A member that reacted in every start, or in effect in its lowest structure, is missing. Reactions weren't searched for and no barrier was calculated, so a member with no remark on a lower product may be only metastable too. Members can also differ in their cell, as each one's coverage shows, and unlike surfaces in their slab's thickness and in how fully they're ended."], "members": [{"member": "fluorinated bixbyite Y₂O₃(111), with 3.1 bridging F per nm²", "note": "0.5 per nm²; F bonded to the surface's Y at 2.35 Å, hydrogen-bonded; the search also met a lower product of a reaction, at -2.40 eV in r²SCAN+rVV10; its class is unchecked against measurements", "r²SCAN+rVV10": -1.13, "rev-vdW-DF2": -1.02, "RPBE-D3": -0.93, "HSE06-D3": -1.12, "ωB97M-V": -1.03}, {"member": "fluorinated bixbyite Y₂O₃(111), with 9.3 F per nm²", "note": "0.5 per nm²; F bonded to the surface's Y at 2.40 Å, hydrogen-bonded; the search also met a lower product of a reaction, at -1.63 eV in r²SCAN+rVV10; its class is unchecked against measurements", "r²SCAN+rVV10": -0.89, "rev-vdW-DF2": -0.76, "RPBE-D3": -0.65, "HSE06-D3": -0.79, "ωB97M-V": -0.82}, {"member": "hydroxylated bixbyite Y₂O₃(111), with 3.1 bridging OH per nm²", "note": "0.5 per nm²; F bonded to the surface's Y at 2.41 Å, hydrogen-bonded, with 1 Y–O bond of the slab opened; the search also met a lower product of a reaction, at -2.37 eV in r²SCAN+rVV10; its class is unchecked against measurements", "r²SCAN+rVV10": -0.81, "rev-vdW-DF2": -0.7, "RPBE-D3": -0.6, "HSE06-D3": -0.76, "ωB97M-V": -0.65}], "agreement": {"margin": 0.05, "all methods": {"on_each_member's_sign": {"agree": 3, "disagree": 0}, "on_each_pair's_order": {"agree": 2, "disagree": 0, "too_close_to_tell": 1}}, "rev-vdW-DF2 against r²SCAN+rVV10": {"on_each_member's_sign": {"agree": 3, "disagree": 0}, "on_each_pair's_order": {"agree": 3, "disagree": 0}, "mean_difference": 0.117, "mean_absolute_difference_as_percent_of_the_mean_size": 12.4, "mean_absolute_difference_in_changes_between_members_as_percent_of_their_mean_size": 6.3}, "RPBE-D3 against r²SCAN+rVV10": {"on_each_member's_sign": {"agree": 3, "disagree": 0}, "on_each_pair's_order": {"agree": 2, "disagree": 0, "too_close_to_tell": 1}, "mean_difference": 0.217, "mean_absolute_difference_as_percent_of_the_mean_size": 23.0, "mean_absolute_difference_in_changes_between_members_as_percent_of_their_mean_size": 12.5}, "HSE06-D3 against r²SCAN+rVV10": {"on_each_member's_sign": {"agree": 3, "disagree": 0}, "on_each_pair's_order": {"agree": 2, "disagree": 0, "too_close_to_tell": 1}, "mean_difference": 0.0533, "mean_absolute_difference_as_percent_of_the_mean_size": 5.7, "mean_absolute_difference_in_changes_between_members_as_percent_of_their_mean_size": 28.1}, "ωB97M-V against r²SCAN+rVV10": {"on_each_member's_sign": {"agree": 3, "disagree": 0}, "on_each_pair's_order": {"agree": 3, "disagree": 0}, "mean_difference": 0.11, "mean_absolute_difference_as_percent_of_the_mean_size": 11.7, "mean_absolute_difference_in_changes_between_members_as_percent_of_their_mean_size": 28.1}}}]}